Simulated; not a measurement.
{"formula": "Hf2Fe9Al8", "space_group": "R-3m", "property": "orbital make-up of the electronic states", "method": {"name": "r²SCAN, with Löwdin's projections of the states", "program": "our DFT code", "known_error": "In our tests on 61 crystals, our DFT code and VASP agreed within 0.05 eV on a centre and 1 point on a share nine times in ten, but another choice of orbitals often changes a share by 10 to 60% of itself, and typically moves a centre by 0.1 eV, or by 0.3 for an early metal's d and 0.7 for a metal's p."}, "notes": ["Our DFT code projects the states on free atoms' orbitals, made orthogonal by Löwdin's method, and our own script averages over energy, so counts and shares are approximate.", "A shell's centre is the mean energy of the middle 80% of its filled states, over all its element's atoms, and its marks are the means around their 10% and 90% points. Its count includes its share of the bonds, so a formally empty shell has one too.", "Energies are from the Fermi level, and states are counted down to −12 eV, or −17 for Hf 5d and Al 3p. A shell may have gaps between its marks, so its centre is a mean and needn't be a level. Weight in a distant band can pull a mark far out, and the centre too.", "Densities of states are of both spins, and are converged to about 5%, except beside narrow peaks and in dips. Those at the Fermi level are averaged over about 0.1 eV, so beside a steep edge they take in its tail.", "The rest of the states lies in shells that aren't named, such as most elements' outer s, or in no orbital, as between the atoms. Most metals' empty p shells aren't projected on, so their neighbours' counts and shares take in part of that weight.", "These states are calculated without spin–orbit coupling, which would split Hf 5d.", "The remaining notes are on the crystal's structure and ground state.", "r²SCAN can give a metal moments that are too large, or that the real one lacks, and can choose the wrong order."], "values": {"filled_shells": {"Hf 5d": {"electrons_per_atom": 3.2, "centre_eV": -2.49, "lower_mark_eV": -5.5, "upper_mark_eV": -0.7}, "Fe 3d": {"electrons_per_atom": 6.8, "centre_eV": -2.49, "lower_mark_eV": -4.4, "upper_mark_eV": -0.9}, "Al 3p": {"electrons_per_atom": 2.4, "centre_eV": -3.58, "lower_mark_eV": -7.4, "upper_mark_eV": -1.0}}, "states_at_the_fermi_level_per_eV_per_atom": 0.36, "mean_states_per_eV_per_atom_in_ranges_from_the_fermi_level": {"−1.5 to 0 eV": 0.77, "−0.3 to 0 eV": 0.3, "0 to 0.3 eV": 0.39, "0 to 1.5 eV": 0.63}, "shares_at_the_fermi_level_percent": {"Fe 3d": 62, "Al 3p": 21, "Hf 5d": 10, "the rest": 7}, "states_at_the_fermi_level_per_eV_per_atom_of_its_element": {"Hf 5d": 0.32, "Fe 3d": 0.47, "Al 3p": 0.18}}, "structure": {"cell": {"a": 8.567, "c": 12.446}, "sites": [["Hf", "6c", 0, 0, 0.3689], ["Fe", "9d", 0.5, 0, 0.5], ["Fe", "18h", 0.1639, 0.8361, 0.4964], ["Al", "6c", 0, 0, 0.1253], ["Al", "18f", 0.3205, 0, 0]], "relaxed_in": "r²SCAN", "starting_structure": "a guess, made by putting other elements into another crystal's structure, and relaxing or resizing it with learned potentials"}, "ground_state": {"method": "r²SCAN", "program": "our DFT code", "energy_above_hull_meV_per_atom": 0, "magnetic_order": "antiferromagnetic"}, "notes_on_the_results": {"notes": ["Within 1.5 eV of the Fermi level the density of states, per eV and atom and averaged over about 0.1 eV, is highest (1.28) at the lower end of that range. Within 1.5 eV of the Fermi level it is lowest (0.26) at −0.15 eV."]}, "run_times": {"this_property": ["Our DFT code, r²SCAN single point with density of states (38 atoms, 5×5×5 k-mesh, 10×10×10 k-mesh for the density of states, spin-polarised): 5.7 min on 16 vCPUs (AMD EPYC)."]}}